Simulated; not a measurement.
{"material": "C2/c Pd₅B₂(100) on P2₁/m ZrSe₃(001)", "family": "metals on semiconductors and insulators", "design": {"substrate": "ZrSe3", "film": "Pd5B2", "fit": 1}, "method": "One abrupt interface between two stoichiometric slabs in vacuum, at 0 K, with the film strained to the substrate. Indices are on the axes of each space group's standard setting. Each crystal was relaxed beforehand in r²SCAN+rVV10 in VASP. The learned potential PET-MAD ranked its faces and endings, and with D3 chose the arrangement, and but for magnetic metals and some other magnets set the film's thinning and inner displacements and each slab's far face, which DFT holds as they are. r²SCAN+rVV10 in our DFT code (PAW, 480 eV, dipole correction) relaxed up to 6 Å on each side of the interface, and the same atoms of each slab alone, for up to three pairs of endings. The values are those of the pair with the highest work of separation less the cost of its two cuts, which is the potential's less what the bare slabs gain in DFT. Band edges are those of the unstrained bulk crystals in HSE06, plus any spin–orbit shift from r²SCAN in VASP, lined up by the atoms' potentials in each slab's middle, and followed to the interface along any field there.", "check_against_measurements": {"summary": "The barriers were compared with published measurements on 249 pairs, whatever face was measured and with a pair's two barriers related by its measured gap, and were 0.45 eV off for electrons and 0.53 for holes (root mean square), with the largest misses on wide gaps. Their differences between two substrates under one metal beat predicting none, though for electrons only narrowly without the gaps of over 5 eV, but those between two metals on one substrate didn't: they were 0.44 eV off against 0.38, though 70% of those measured at 0.2 eV or more had the right sign. The works were compared with those of 62 pairs, mostly from liquid drops on ceramics or glass and then raised by 28% (the median by which the solid metals' calculated surface energies exceed their liquids' measured surface tensions), and were 0.76 J/m² too high on average, most of all on nitrides, SiC and diamond, and their differences were worse than predicting none (1.04 against 0.54 J/m²). The dipole is unchecked. Where two metals' barriers were calculated to differ by 0.65 eV or more, the measured difference was typically a third of that, so a ranking of metals is the calculation's, and may not hold in real contacts. The 25 electron barriers that were calculated at 0.6 eV or less, with 1.5 eV or more for holes, were 0.5 eV too low on average. About a fifth of the library was added after this comparison: most of its magnets, ordered alloys and semimetals, every crystal of over 24 atoms, and those with Pr, Nd or a noble gas. Eleven electron barriers with those metals, seven of them Cr's, were then 0.77 eV off, or 0.43 without Cr on BN, which was 2.2 eV too low. Three more were stopped unfinished.", "properties": {"electron barrier": {"bar": "missed, with an error in a change of substrate of 0.63 eV, against a bar of 0.40 and 1.31 for predicting no change", "least_change_taken_as_resolved": "0.65 eV"}, "hole barrier": {"bar": "missed, with an error in a change of substrate of 0.80 eV, against a bar of 0.40 and 1.71 for predicting no change", "least_change_taken_as_resolved": "0.8 eV"}}, "failed": {"a barrier's change between two metals on one substrate": "an error of 0.44 eV, against a bar of 0.40 and 0.38 for predicting no change", "work of separation": "an error in a change of 1.04 J/m², against a bar of 0.45 and 0.54 for predicting no change"}}, "known_limit": "Against measurements of liquid metals on crystals with a gap, this method's works of separation did worse than predicting no change. They are those of ideal, clean faces, and can be many times the measured ones, above all on diamond, SiC and nitrides.", "warnings": ["Nothing tests how far the two crystals would react in time, or whether this interface could be grown. Other faces, endings or oxygen contents can give very different values."], "substrate": {"formula": "ZrSe3", "space_group": "P2_1/m", "lattice_lengths_A": [5.418, 3.761, 9.544], "face": "(001)", "cells_in_the_ending": 1, "outer_planes_before_relaxing": "Se₂, Zr at 1.7 Å, Se at 2.6 Å", "on_the_relaxed_bare_face": "each element's outermost atom lies at a depth of 0.0 Å for Se and 1.6 Å for Zr", "hse06_gap_eV": 0.95, "r2scan_rvv10_gap_without_spin_orbit_coupling_eV": 0.56, "spin_orbit_coupling_included": true, "bare_ionisation_energy_eV": 5.71, "bare_electron_affinity_eV": 4.76}, "film": {"formula": "Pd5B2", "space_group": "C2/c", "lattice_lengths_A": [12.818, 4.963, 5.477], "face": "(100)", "cells_in_the_ending": 1, "outer_planes_before_relaxing": "Pd₂, Pd₂B₂ at 1.3 Å, Pd₂ at 2.7 Å", "on_the_relaxed_bare_face": "each element's outermost atom lies at a depth of 0.0 Å for Pd and 1.3 Å for B", "note": "The lattice lengths are the unstrained crystal's, and the bare levels the strained film's.", "bare_work_function_eV": 4.45}, "fit": "3 cells of Pd₅B₂(100) on 4 of ZrSe₃(001), with [001] along [100], in 81.5 Å² and 180 atoms; the film is strained by +1.1% and −1.1% in the plane and +0.1% along its normal", "values": {"electron_barrier_eV": 0.44, "hole_barrier_eV": 0.5, "work_of_separation_J_per_m2": 1.36, "shortest_distance_across_A": 2.46, "interface_dipole_eV": -0.76}, "standard_errors": {"work_of_separation_J_per_m2": 0.01, "electron_barrier_eV": 0.07, "hole_barrier_eV": 0.07, "interface_dipole_eV": 0.03, "shortest_distance_across_A": 0.01}, "definitions": {"electron_barrier_eV": "The substrate's conduction edge less the Fermi level.", "hole_barrier_eV": "The Fermi level less the substrate's valence edge.", "work_of_separation_J_per_m2": "The energy to part the interface into two relaxed slabs, with the film still strained.", "shortest_distance_across_A": "The shortest distance between an atom of the substrate and one of the film.", "interface_dipole_eV": "How far joining raises the film's levels against the substrate's, from where a common vacuum level puts them.", "standard_errors": "Rough allowances for tied endings, a field in a slab, charge in r²SCAN's bands or a semimetal's gap on the k-mesh. They aren't statistical, and leave out the method's own error."}, "search": ["the learned potential PET-MAD, with D3's dispersion, relaxed 48 placings of 3 pairs of endings, and has a work of separation of 1.35 J/m² for this one", "ZrSe₃ ends, before relaxing and in one cell of its face, in Se₂, Zr at 1.7 Å, Se at 2.6 Å", "Pd₅B₂ ends, before relaxing and in one cell of its face, in Pd₂, Pd₂B₂ at 1.3 Å, Pd₂ at 2.7 Å"], "other_endings": ["in the same DFT with Pd₅B₂ ending in Pd₂, Pd₂B₂ at 1.4 Å, Pd₂ at 2.7 Å, which ranks 0.07 J/m² behind: electron barrier 0.29 eV, hole barrier 0.65 eV, dipole −0.81 eV and work of separation 1.34 J/m², with a bare work function of 4.25 eV for Pd₅B₂ and Pd–Se nearest across (its joined cell's furthest atom, of Se, moved 0.27 Å; less sure, for charge in r²SCAN's own bands)", "in the same DFT with Pd₅B₂ ending in Pd₂B₂, Pd₂ at 1.5 Å, Pd₂ at 2.4 Å, which ranks 0.41 J/m² behind: electron barrier 0.35 eV, hole barrier 0.60 eV, dipole −0.26 eV and work of separation 0.97 J/m², with a bare work function of 4.84 eV for Pd₅B₂ and Pd–Se nearest across (its joined cell's furthest atom, of B, moved 0.43 Å)", "another pair of endings ties with the first, in this ranking or in the potential's alone, so its values could have come first"], "bonding": "shortest distance across 2.46 Å (Pd–Se, the film's atom first); contacts within 1.17 times their covalent radii and 0.7 Å of both atoms' shortest: Pd–Se 9.8 per nm² at 2.46–2.83 Å", "structure": {"cell_A": [[0.0, 5.418, 0.0], [-15.044, 0.0, 0.0], [0.0, 0.0, 51.84]], "symbols": "Se Se Zr Se Se Zr Se Se Se Se Zr Se Se Zr Se Se Se Se Zr Se Se Zr Se Se Se Se Zr Se Se Zr Se Se Se Se Zr Se Se Zr Se Se Se Se Zr Se Se Zr Se Se Se Se Zr Se Se Zr Se Se Se Se Zr Se Se Zr Se Se Se Se Zr Se Se Zr Se Se Se Se Zr Se Se Zr Se Se Se Se Zr Se Se Zr Se Se Se Se Zr Se Se Zr Se Se Pd Pd B B Pd Pd Pd Pd B B Pd Pd Pd Pd Pd Pd B B Pd Pd Pd Pd B B Pd Pd Pd Pd Pd Pd B B Pd Pd Pd Pd B B Pd Pd Pd Pd Pd Pd B B Pd Pd Pd Pd B B Pd Pd Pd Pd Pd Pd B B Pd Pd Pd Pd B B Pd Pd Pd Pd Pd Pd B B Pd Pd Pd Pd B B Pd Pd Pd Pd", "substrate_atoms": 96, "positions_from_the_learned_potential_A": [[-10.34, 5.23, 6.59], [-10.35, 2.16, 6.61], [-8.47, 0.98, 8.23], [-8.46, 3.69, 9.22], [-10.34, 0.98, 10.21], [-10.34, 3.69, 11.2], [-8.46, 2.49, 12.8], [-8.46, 4.84, 12.86], [-10.34, 1.06, 16.04], [-10.34, 3.41, 16.1], [-8.46, 2.21, 17.7], [-8.46, 4.92, 18.68], [-10.34, 2.21, 19.69], [-10.34, 4.92, 20.66], [-8.46, 3.72, 22.27], [-8.46, 0.66, 22.33], [-10.34, 2.29, 25.51], [-10.34, 4.64, 25.56], [-8.46, 3.45, 27.17], [-8.42, 0.73, 28.19], [-10.33, 3.45, 29.12], [-10.31, 0.75, 30.13], [-8.47, 4.81, 31.72], [-8.47, 2.11, 31.65], [-6.58, 5.23, 6.59], [-6.59, 2.16, 6.61], [-4.7, 0.98, 8.23], [-4.7, 3.69, 9.22], [-6.58, 0.98, 10.21], [-6.58, 3.69, 11.2], [-4.7, 2.49, 12.8], [-4.7, 4.84, 12.86], [-6.58, 1.06, 16.04], [-6.58, 3.41, 16.1], [-4.7, 2.21, 17.7], [-4.7, 4.92, 18.68], [-6.58, 2.21, 19.69], [-6.58, 4.92, 20.66], [-4.7, 3.72, 22.27], [-4.7, 0.66, 22.33], [-6.58, 2.29, 25.51], [-6.58, 4.64, 25.56], [-4.7, 3.45, 27.17], [-4.7, 0.73, 28.21], [-6.56, 3.43, 29.15], [-6.55, 0.72, 30.23], [-4.74, 4.79, 31.85], [-4.66, 2.03, 31.87], [-2.82, 5.23, 6.59], [-2.83, 2.16, 6.61], [-0.94, 0.98, 8.23], [-0.94, 3.69, 9.22], [-2.82, 0.98, 10.21], [-2.82, 3.69, 11.2], [-0.94, 2.49, 12.8], [-0.94, 4.84, 12.86], [-2.82, 1.06, 16.04], [-2.82, 3.41, 16.1], [-0.94, 2.21, 17.7], [-0.94, 4.92, 18.68], [-2.82, 2.21, 19.69], [-2.82, 4.92, 20.66], [-0.94, 3.72, 22.27], [-0.94, 0.66, 22.33], [-2.82, 2.29, 25.51], [-2.82, 4.64, 25.56], [-0.94, 3.45, 27.17], [-0.98, 0.74, 28.18], [-2.84, 3.44, 29.15], [-2.85, 0.73, 30.22], [-0.91, 4.78, 31.64], [-0.93, 2.07, 31.73], [-14.1, 5.23, 6.59], [-14.11, 2.16, 6.61], [-12.23, 0.98, 8.23], [-12.22, 3.69, 9.22], [-14.11, 0.98, 10.21], [-14.1, 3.69, 11.2], [-12.22, 2.49, 12.8], [-12.22, 4.84, 12.86], [-14.1, 1.06, 16.04], [-14.1, 3.41, 16.1], [-12.22, 2.21, 17.7], [-12.22, 4.92, 18.68], [-14.1, 2.21, 19.69], [-14.1, 4.92, 20.66], [-12.22, 3.72, 22.27], [-12.22, 0.66, 22.33], [-14.1, 2.29, 25.51], [-14.1, 4.64, 25.56], [-12.22, 3.45, 27.17], [-12.22, 0.74, 28.16], [-14.12, 3.45, 29.12], [-14.13, 0.76, 30.13], [-12.22, 4.82, 31.58], [-12.23, 2.11, 31.59], [-0.21, 4.67, 45.25], [-14.15, 1.96, 45.25], [-0.94, 2.79, 44.79], [-13.42, 0.08, 44.79], [-1.76, 1.11, 43.96], [-12.6, 3.82, 43.96], [-0.06, 3.05, 42.81], [-14.3, 0.34, 42.81], [-0.69, 1.5, 41.53], [-13.67, 4.21, 41.52], [-1.69, 5.02, 41.41], [-12.67, 2.31, 41.41], [-14.36, 0.39, 40.15], [-0.0, 3.1, 40.15], [-12.65, 3.86, 39.01], [-1.72, 1.16, 38.98], [-13.68, 1.99, 38.68], [-0.71, 4.7, 38.68], [-14.39, 0.41, 37.46], [-0.04, 3.11, 37.47], [-12.55, 2.33, 36.61], [-1.9, 5.0, 36.57], [-13.22, 0.75, 35.32], [-1.21, 3.45, 35.23], [-14.27, 4.27, 35.1], [-0.13, 1.58, 35.03], [-1.75, 5.01, 33.94], [-12.55, 2.3, 33.99], [-5.22, 4.67, 45.25], [-4.12, 1.96, 45.25], [-5.95, 2.79, 44.79], [-3.39, 0.08, 44.79], [-6.77, 1.11, 43.96], [-2.57, 3.82, 43.96], [-5.08, 3.05, 42.81], [-4.27, 0.34, 42.81], [-5.7, 1.5, 41.53], [-3.64, 4.21, 41.52], [-6.7, 5.02, 41.41], [-2.64, 2.31, 41.41], [-4.33, 0.39, 40.15], [-5.01, 3.1, 40.15], [-2.63, 3.86, 39.0], [-6.72, 1.15, 39.0], [-3.65, 1.99, 38.67], [-5.7, 4.7, 38.67], [-4.38, 0.45, 37.44], [-4.98, 3.15, 37.44], [-2.52, 2.3, 36.5], [-6.82, 5.01, 36.47], [-3.14, 0.75, 35.2], [-6.23, 3.47, 35.16], [-4.27, 4.33, 34.96], [-5.1, 1.62, 34.96], [-6.84, 5.02, 33.73], [-2.54, 2.29, 33.78], [-10.24, 4.67, 45.25], [-9.13, 1.96, 45.25], [-10.97, 2.79, 44.79], [-8.41, 0.08, 44.79], [-11.79, 1.11, 43.96], [-7.58, 3.82, 43.96], [-10.09, 3.05, 42.81], [-9.28, 0.34, 42.81], [-10.72, 1.5, 41.53], [-8.66, 4.21, 41.52], [-11.72, 5.02, 41.41], [-7.65, 2.31, 41.41], [-9.34, 0.39, 40.15], [-10.03, 3.1, 40.15], [-7.63, 3.87, 38.98], [-11.74, 1.15, 39.01], [-8.64, 1.99, 38.69], [-10.72, 4.7, 38.68], [-9.3, 0.4, 37.47], [-10.0, 3.12, 37.46], [-7.45, 2.3, 36.57], [-11.85, 5.04, 36.61], [-8.17, 0.74, 35.25], [-11.19, 3.47, 35.29], [-9.23, 4.29, 35.03], [-10.15, 1.57, 35.11], [-11.87, 5.03, 33.99], [-7.62, 2.29, 33.94]], "relaxed_positions_A": [[-10.34, 5.23, 6.59], [-10.35, 2.16, 6.61], [-8.47, 0.98, 8.23], [-8.46, 3.69, 9.22], [-10.34, 0.98, 10.21], [-10.34, 3.69, 11.2], [-8.46, 2.49, 12.8], [-8.46, 4.84, 12.86], [-10.34, 1.06, 16.04], [-10.34, 3.41, 16.1], [-8.46, 2.21, 17.7], [-8.46, 4.92, 18.68], [-10.34, 2.21, 19.69], [-10.34, 4.92, 20.66], [-8.46, 3.72, 22.27], [-8.46, 0.66, 22.33], [-10.34, 2.29, 25.51], [-10.34, 4.64, 25.56], [-8.46, 3.45, 27.17], [-8.42, 0.72, 28.17], [-10.33, 3.42, 29.12], [-10.32, 0.69, 30.12], [-8.5, 4.77, 31.73], [-8.51, 2.08, 31.62], [-6.58, 5.23, 6.59], [-6.59, 2.16, 6.61], [-4.7, 0.98, 8.23], [-4.7, 3.69, 9.22], [-6.58, 0.98, 10.21], [-6.58, 3.69, 11.2], [-4.7, 2.49, 12.8], [-4.7, 4.84, 12.86], [-6.58, 1.06, 16.04], [-6.58, 3.41, 16.1], [-4.7, 2.21, 17.7], [-4.7, 4.92, 18.68], [-6.58, 2.21, 19.69], [-6.58, 4.92, 20.66], [-4.7, 3.72, 22.27], [-4.7, 0.66, 22.33], [-6.58, 2.29, 25.51], [-6.58, 4.64, 25.56], [-4.7, 3.45, 27.17], [-4.7, 0.72, 28.22], [-6.56, 3.42, 29.16], [-6.57, 0.7, 30.25], [-4.73, 4.76, 31.86], [-4.67, 2.04, 31.87], [-2.82, 5.23, 6.59], [-2.83, 2.16, 6.61], [-0.94, 0.98, 8.23], [-0.94, 3.69, 9.22], [-2.82, 0.98, 10.21], [-2.82, 3.69, 11.2], [-0.94, 2.49, 12.8], [-0.94, 4.84, 12.86], [-2.82, 1.06, 16.04], [-2.82, 3.41, 16.1], [-0.94, 2.21, 17.7], [-0.94, 4.92, 18.68], [-2.82, 2.21, 19.69], [-2.82, 4.92, 20.66], [-0.94, 3.72, 22.27], [-0.94, 0.66, 22.33], [-2.82, 2.29, 25.51], [-2.82, 4.64, 25.56], [-0.94, 3.45, 27.17], [-0.99, 0.73, 28.18], [-2.84, 3.42, 29.17], [-2.84, 0.7, 30.26], [-0.88, 4.72, 31.61], [-0.91, 2.03, 31.74], [-14.1, 5.23, 6.59], [-14.11, 2.16, 6.61], [-12.23, 0.98, 8.23], [-12.22, 3.69, 9.22], [-14.11, 0.98, 10.21], [-14.1, 3.69, 11.2], [-12.22, 2.49, 12.8], [-12.22, 4.84, 12.86], [-14.1, 1.06, 16.04], [-14.1, 3.41, 16.1], [-12.22, 2.21, 17.7], [-12.22, 4.92, 18.68], [-14.1, 2.21, 19.69], [-14.1, 4.92, 20.66], [-12.22, 3.72, 22.27], [-12.22, 0.66, 22.33], [-14.1, 2.29, 25.51], [-14.1, 4.64, 25.56], [-12.22, 3.45, 27.17], [-12.22, 0.72, 28.14], [-14.12, 3.42, 29.12], [-14.12, 0.7, 30.11], [-12.23, 4.73, 31.55], [-12.22, 2.03, 31.57], [-0.21, 4.73, 45.25], [-14.15, 2.02, 45.25], [-0.94, 2.85, 44.79], [-13.42, 0.14, 44.79], [-1.76, 1.17, 43.95], [-12.6, 3.88, 43.95], [-0.07, 3.12, 42.81], [-14.3, 0.41, 42.81], [-0.69, 1.56, 41.52], [-13.68, 4.27, 41.52], [-1.69, 5.09, 41.41], [-12.67, 2.38, 41.41], [-14.36, 0.46, 40.14], [-0.0, 3.16, 40.14], [-12.65, 3.93, 38.99], [-1.73, 1.22, 38.95], [-13.68, 2.05, 38.68], [-0.71, 4.75, 38.67], [-14.36, 0.45, 37.45], [-0.06, 3.15, 37.46], [-12.56, 2.4, 36.6], [-1.86, 5.07, 36.53], [-13.21, 0.8, 35.29], [-1.2, 3.49, 35.2], [-14.26, 4.3, 35.09], [-0.16, 1.61, 35.03], [-1.78, 5.03, 33.89], [-12.58, 2.35, 33.98], [-5.23, 4.73, 45.25], [-4.12, 2.02, 45.25], [-5.96, 2.85, 44.79], [-3.39, 0.14, 44.79], [-6.78, 1.17, 43.95], [-2.57, 3.88, 43.95], [-5.08, 3.12, 42.81], [-4.27, 0.41, 42.81], [-5.7, 1.56, 41.52], [-3.65, 4.27, 41.52], [-6.71, 5.09, 41.41], [-2.64, 2.38, 41.41], [-4.33, 0.46, 40.14], [-5.02, 3.16, 40.14], [-2.63, 3.92, 38.96], [-6.72, 1.21, 38.96], [-3.66, 2.04, 38.66], [-5.7, 4.75, 38.66], [-4.34, 0.45, 37.43], [-5.02, 3.16, 37.44], [-2.55, 2.37, 36.47], [-6.81, 5.08, 36.44], [-3.14, 0.78, 35.18], [-6.22, 3.51, 35.15], [-4.25, 4.32, 34.98], [-5.11, 1.62, 34.97], [-6.79, 5.07, 33.7], [-2.57, 2.29, 33.74], [-10.24, 4.73, 45.25], [-9.13, 2.02, 45.25], [-10.97, 2.85, 44.79], [-8.41, 0.14, 44.79], [-11.79, 1.17, 43.95], [-7.59, 3.88, 43.95], [-10.09, 3.12, 42.81], [-9.29, 0.41, 42.81], [-10.72, 1.56, 41.52], [-8.66, 4.27, 41.52], [-11.72, 5.09, 41.41], [-7.66, 2.38, 41.41], [-9.35, 0.46, 40.14], [-10.03, 3.16, 40.14], [-7.63, 3.93, 38.95], [-11.74, 1.22, 38.99], [-8.64, 2.05, 38.67], [-10.71, 4.76, 38.67], [-9.29, 0.44, 37.46], [-10.03, 3.16, 37.45], [-7.49, 2.37, 36.53], [-11.83, 5.11, 36.59], [-8.16, 0.79, 35.19], [-11.19, 3.52, 35.27], [-9.21, 4.33, 35.02], [-10.14, 1.61, 35.1], [-11.83, 5.08, 33.96], [-7.57, 2.34, 33.9]], "largest_force_eV_per_A": 0.043}, "run_times": ["structure search with the learned potential PET-MAD and D3 (180 atoms): 393 s on 16 vCPUs (AMD EPYC).", "r²SCAN+rVV10 potentials and edges of a bulk crystal in our DFT code (8 atoms): 10 s on 16 vCPUs (AMD EPYC).", "HSE06 band edges of a bulk crystal in our DFT code (8 atoms): 9 s on 16 vCPUs (AMD EPYC).", "r²SCAN+rVV10 relaxation of a slab in our DFT code, 7 runs (84 to 180 atoms): 134 to 2,713 s each on 16 vCPUs (AMD EPYC, Intel Xeon).", "r²SCAN+rVV10 single point of a slab in our DFT code, 7 runs (84 to 180 atoms): 112 to 672 s each on 16 vCPUs (AMD EPYC, Intel Xeon)."]}